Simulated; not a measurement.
{"formula": "Gd6OsO12", "space_group": "R-3", "property": "orbital make-up of the electronic states", "method": {"name": "r²SCAN, with Löwdin's projections of the states", "program": "our DFT code", "known_error": "In our tests on 61 crystals, our DFT code and VASP agreed within 0.05 eV on a centre and 1 point on a share nine times in ten, but another choice of orbitals often changes a share by 10 to 60% of itself, and typically moves a centre by 0.1 eV, or by 0.3 for an early metal's d and 0.7 for a metal's p."}, "notes": ["Our DFT code projects the states on free atoms' orbitals, made orthogonal by Löwdin's method, and our own script averages over energy, so counts and shares are approximate.", "A shell's centre is the mean energy of the middle 80% of its filled states, over all its element's atoms, and its marks are the means around their 10% and 90% points. Its count includes its share of the bonds, so a formally empty shell has one too.", "What a shell has below the lowest energy that is counted, as in the 2s bands of N, O and F, is left out, so its count can be short.", "r²SCAN puts Gd's filled 4f states about 3 eV too high, and its empty ones too low.", "Energies are from the valence-band top, and states are counted down to −12 eV. A shell may have gaps between its marks, so its centre is a mean and needn't be a level. Weight in a distant band can pull a mark far out, and the centre too.", "The shares of the highest filled and the lowest empty state are means over any states that are degenerate with them. Those within 0.3 eV can differ, since a flatter band nearby can outweigh that state.", "The rest of the states lies in shells that aren't named, such as most elements' outer s, or in no orbital, as between the atoms. Most metals' empty p shells aren't projected on, so their neighbours' counts and shares take in part of that weight.", "The d shell of Gd is wide enough to take in part of the neighbours' states, so its weight in the filled states can be too high.", "These states are calculated without spin–orbit coupling, which would split Gd 4f and Os 5d.", "The remaining notes are on the crystal's structure and ground state.", "The magnetic orders were compared without spin–orbit coupling, which is strong on Os, and can change which is lowest.", "r²SCAN can choose the wrong magnetic order, or give one to a crystal that really has none."], "caution": "The crystal's structure or ground state is in some doubt; see the notes after the results.", "values": {"filled_shells": {"Gd 5d": {"electrons_per_atom": 1.2, "centre_eV": -3.24, "lower_mark_eV": -4.9, "upper_mark_eV": -1.8}, "Gd 4f": {"electrons_per_atom": 7.1, "centre_eV": -2.96, "lower_mark_eV": -3.4, "upper_mark_eV": -2.2}, "Os 5d": {"electrons_per_atom": 5.0, "centre_eV": -5.08, "lower_mark_eV": -6.5, "upper_mark_eV": -0.2}, "O 2p": {"electrons_per_atom": 4.9, "centre_eV": -2.87, "lower_mark_eV": -5.2, "upper_mark_eV": -1.4}}, "shares_within_0.3_eV_of_the_valence_band_top_percent": {"O 2p": 49, "Os 5d": 42, "Gd 5d": 4, "Gd 4f": 2, "the rest": 3}, "shares_within_0.3_eV_of_the_conduction_band_bottom_percent": {"Os 5d": 48, "O 2p": 44, "Gd 5d": 4, "Gd 4f": 1, "the rest": 3}, "shares_of_the_highest_filled_state_percent": {"O 2p": 52, "Os 5d": 40, "Gd 5d": 3, "Gd 4f": 2, "the rest": 3}, "shares_of_the_lowest_empty_state_percent": {"Os 5d": 49, "O 2p": 42, "Gd 5d": 6, "Gd 4f": 1, "the rest": 3}, "other_spins_edge_below_the_valence_band_top_eV": 0.97, "other_spins_edge_above_the_conduction_band_bottom_eV": 0.59, "top_and_bottom_have_opposite_spins": false}, "structure": {"cell": {"a": 9.894, "c": 9.461}, "sites": [["Gd", "18f", 0.0445, 0.2556, 0.6452], ["Os", "3a", 0, 0, 0], ["O", "18f", 0.0343, 0.2246, 0.4017], ["O", "18f", 0.0405, 0.1826, 0.8906]], "relaxed_in": "r²SCAN", "starting_structure": "a guess, made by putting other elements into another crystal's structure, and relaxing or resizing it with learned potentials"}, "ground_state": {"method": "r²SCAN", "program": "our DFT code", "energy_above_hull_meV_per_atom": 0, "magnetic_order": "ferrimagnetic", "kind_of_order_is_decided_in_this_method": false}, "notes_on_the_results": {"notes": ["The remaining notes are on the crystal's structure and ground state.", "The magnetic order is undecided, since the lowest states are too close to rank with confidence.", "The gap depends on the order: in r²SCAN and on the same k-points, another state, with opposed spins and no net moment, has a gap that is 0.10 eV wider.", "In its magnetic order, a distortion strains the crystal by up to 0.7% and shifts atoms by up to 0.04 Å, which is averaged out in the structure that is given.", "Without a U, the gap in r²SCAN of a compound with moments on an open d shell can be several times too narrow."]}, "run_times": {"this_property": ["Our DFT code, r²SCAN single point with density of states (19 atoms, 5×5×5 k-mesh, 9×9×9 k-mesh for the density of states, spin-polarised): 3.1 min on 16 vCPUs (AMD EPYC)."]}}